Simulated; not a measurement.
{"material": "Pm-3m ScF₃(110) on F-43m ZnSe(110)", "family": "junctions of semiconductors and insulators", "design": {"substrate": "ZnSe", "film": "ScF3", "fit": 1}, "method": "One abrupt interface between two stoichiometric slabs in vacuum, at 0 K, with the film strained to the substrate. Indices are on the axes of each space group's standard setting. Each crystal was relaxed beforehand in r²SCAN+rVV10 in VASP. The learned potential PET-MAD ranked its faces and endings, and with D3 chose the arrangement, and but for magnetic metals and some other magnets set the film's thinning and inner displacements and each slab's far face, which DFT holds as they are. r²SCAN+rVV10 in our DFT code (PAW, 480 eV, dipole correction) relaxed up to 6 Å on each side of the interface, and the same atoms of each slab alone, for up to three pairs of endings. The values are those of the pair with the highest work of separation less the cost of its two cuts, which is the potential's less what the bare slabs gain in DFT. Band edges are those of the unstrained bulk crystals in HSE06, plus any spin–orbit shift from r²SCAN in VASP, lined up by the atoms' potentials in each slab's middle, and followed to the interface along any field there.", "check_against_measurements": {"summary": "The valence offsets were compared with published measurements on 103 pairs, whatever face was measured, and the conduction offsets on 40, many of them derived from measured gaps. They were 0.91 and 0.93 eV off (root mean square). Half of the valence offsets were within 0.38 eV, but 19 missed by over 1 eV, and the worst by 3.9 eV. Sorted afterwards, those with a face that is said to be made neutral by a partly filled plane, or with a warning of a field, did no better than predicting no change, and those with a gap of over 6 eV were about 1.2 eV off. The work and the dipole are unchecked. About a fifth of the library was added after this comparison: most of its magnets, ordered alloys and semimetals, every crystal of over 24 atoms, and those with Pr, Nd or a noble gas.", "properties": {"valence offset": {"bar": "missed, with a mean error in a change of 0.92 eV, against a bar of 0.35 and 1.76 for predicting no change", "least_change_taken_as_resolved": "0.95 eV"}, "conduction offset": {"bar": "missed, with a mean error in a change of 0.70 eV, against a bar of 0.35 and 1.42 for predicting no change", "least_change_taken_as_resolved": "0.95 eV"}}}, "known_limit": "Our DFT code often warns that a k-mesh, which is shifted off Γ, lacks the crystal's symmetry. For 107 bulk crystals with that warning, the HSE06 gaps were within 0.1 eV of VASP's. Its effect on the slabs is untested.", "warnings": ["Nothing tests how far the two crystals would react in time, or whether this interface could be grown. Other faces, endings or oxygen contents can give very different values."], "caution": "Some of these results are doubtful; see the notes after them.", "substrate": {"formula": "ZnSe", "space_group": "F-43m", "lattice_lengths_A": [5.645, 5.645, 5.645], "face": "(110)", "cells_in_the_ending": 1, "outer_planes_before_relaxing": "ZnSe, ZnSe at 2.0 Å", "on_the_relaxed_bare_face": "each element's outermost atom lies at a depth of 0.0 Å for Se and 0.6 Å for Zn", "hse06_gap_eV": 2.34, "r2scan_rvv10_gap_without_spin_orbit_coupling_eV": 1.87, "spin_orbit_coupling_included": true, "bare_ionisation_energy_eV": 6.18, "bare_electron_affinity_eV": 3.84}, "film": {"formula": "ScF3", "space_group": "Pm-3m", "lattice_lengths_A": [4.032, 4.032, 4.032], "face": "(110)", "cells_in_the_ending": 1, "outer_planes_before_relaxing": "F, ScF at 1.4 Å, F₂ at 2.9 Å (the cut goes through a plane of F₂, and leaves it partly filled, with F)", "on_the_relaxed_bare_face": "each element's outermost atom lies at a depth of 0.0 Å for F and 1.7 Å for Sc", "note": "The lattice lengths are the unstrained crystal's, and the bare levels the strained film's.", "hse06_gap_eV": 8.79, "r2scan_rvv10_gap_without_spin_orbit_coupling_eV": 6.98, "spin_orbit_coupling_included": false, "bare_ionisation_energy_eV": 12.65, "bare_electron_affinity_eV": 3.86}, "fit": "1 cell of ScF₃(110) on 1 of ZnSe(110), with [001] along [1-10], in 22.5 Å² and 48 atoms; the film is strained by −1.0% and −1.0% in the plane and +1.0% along its normal", "values": {"valence_offset_eV": -5.1, "conduction_offset_eV": 1.35, "work_of_separation_J_per_m2": 0.82, "shortest_distance_across_A": 2.03, "interface_dipole_eV": 1.37, "alignment": "straddling (type I), with the lower conduction edge in ZnSe and the higher valence edge in ZnSe"}, "standard_errors": {}, "definitions": {"valence_offset_eV": "The film's valence edge less the substrate's.", "conduction_offset_eV": "The film's conduction edge less the substrate's.", "work_of_separation_J_per_m2": "The energy to part the interface into two relaxed slabs, with the film still strained.", "shortest_distance_across_A": "The shortest distance between an atom of the substrate and one of the film.", "interface_dipole_eV": "How far joining raises the film's levels against the substrate's, from where a common vacuum level puts them."}, "search": ["the learned potential PET-MAD, with D3's dispersion, relaxed 32 placings, and has a work of separation of 0.86 J/m² for this one", "ZnSe ends, before relaxing and in one cell of its face, in ZnSe, ZnSe at 2.0 Å", "ScF₃ ends, before relaxing and in one cell of its face, in F, ScF at 1.4 Å, F₂ at 2.9 Å (the cut goes through a plane of F₂, and leaves it partly filled, with F)"], "other_endings": [], "bonding": "shortest distance across 2.03 Å (F–Zn, the film's atom first); contacts within 1.17 times their covalent radii and 0.7 Å of both atoms' shortest: F–Zn 4.4 per nm² at 2.03 Å, Sc–Se 4.4 per nm² at 2.86 Å", "structure": {"cell_A": [[3.991, 0.0, 0.0], [0.0, 5.645, 0.0], [0.0, 0.0, 53.76]], "symbols": "Zn Se Zn Se Zn Se Zn Se Zn Se Zn Se Zn Se Zn Se Zn Se Zn Se F Sc F F F Sc F F F Sc F F F Sc F F F Sc F F F Sc F F F Sc F F", "substrate_atoms": 20, "positions_from_the_learned_potential_A": [[1.99, 3.24, 7.84], [3.99, 4.36, 7.21], [0.0, 5.63, 9.27], [2.0, 1.41, 9.38], [2.0, 2.83, 11.37], [0.0, 4.25, 11.33], [0.0, 0.0, 13.34], [2.0, 1.41, 13.34], [2.0, 2.82, 15.34], [0.0, 4.23, 15.34], [0.0, 0.0, 17.33], [2.0, 1.41, 17.33], [2.0, 2.82, 19.33], [0.0, 4.23, 19.33], [0.0, 0.01, 21.32], [2.0, 1.42, 21.33], [1.99, 2.81, 23.37], [3.98, 4.22, 23.28], [0.1, 0.1, 25.15], [2.06, 1.47, 25.39], [1.35, 3.73, 46.55], [1.36, 3.02, 44.87], [3.35, 2.76, 44.84], [1.36, 1.41, 43.61], [1.35, 4.37, 43.44], [1.36, 0.18, 42.04], [3.35, 0.17, 42.02], [1.35, 4.41, 40.62], [1.35, 1.59, 40.62], [1.35, 3.0, 39.18], [3.35, 3.0, 39.18], [1.35, 1.59, 37.74], [1.35, 4.41, 37.74], [1.35, 0.18, 36.3], [3.35, 0.18, 36.3], [1.35, 4.41, 34.86], [1.35, 1.59, 34.86], [1.35, 3.0, 33.42], [3.35, 3.0, 33.42], [1.35, 1.59, 31.98], [1.35, 4.41, 31.98], [1.36, 0.17, 30.57], [3.35, 0.21, 30.53], [1.39, 4.27, 29.25], [1.33, 1.38, 28.94], [1.37, 3.0, 27.75], [3.36, 2.88, 27.87], [0.92, 4.42, 26.45]], "relaxed_positions_A": [[1.99, 3.24, 7.84], [3.99, 4.36, 7.21], [0.0, 5.63, 9.27], [2.0, 1.41, 9.38], [2.0, 2.83, 11.37], [0.0, 4.25, 11.33], [0.0, 0.0, 13.34], [2.0, 1.41, 13.34], [2.0, 2.82, 15.34], [0.0, 4.23, 15.34], [0.0, 0.0, 17.33], [2.0, 1.41, 17.33], [2.0, 2.82, 19.33], [0.0, 4.23, 19.33], [0.01, 0.02, 21.31], [2.0, 1.43, 21.34], [2.0, 2.82, 23.37], [3.99, 4.23, 23.28], [0.12, 0.11, 25.15], [2.08, 1.48, 25.4], [1.35, 3.71, 46.54], [1.35, 3.0, 44.85], [3.35, 2.74, 44.82], [1.35, 1.39, 43.59], [1.35, 4.35, 43.43], [1.35, 0.16, 42.03], [3.35, 0.15, 42.01], [1.35, 4.39, 40.6], [1.35, 1.57, 40.6], [1.35, 2.98, 39.16], [3.34, 2.98, 39.16], [1.35, 1.57, 37.72], [1.35, 4.39, 37.72], [1.35, 0.16, 36.28], [3.34, 0.16, 36.28], [1.35, 4.39, 34.84], [1.35, 1.57, 34.84], [1.35, 2.98, 33.4], [3.34, 2.98, 33.4], [1.35, 1.57, 31.96], [1.35, 4.39, 31.96], [1.35, 0.15, 30.53], [3.35, 0.2, 30.54], [1.4, 4.24, 29.25], [1.31, 1.36, 28.93], [1.35, 2.98, 27.72], [3.34, 2.88, 27.92], [0.88, 4.43, 26.48]], "largest_force_eV_per_A": 0.049}, "notes_on_the_results": {"warnings": ["ScF₃'s bare levels, and so the dipole, are those of its partly filled plane, and may be far from a real surface's. So may the line-up, where the crystals hardly bond."]}, "run_times": ["structure search with the learned potential PET-MAD and D3 (48 atoms): 199 s on 16 vCPUs (AMD EPYC).", "r²SCAN+rVV10 potentials and edges of a bulk crystal in our DFT code, 2 runs (2 to 4 atoms): 5 to 6 s each on 16 vCPUs (AMD EPYC, Intel Xeon).", "HSE06 band edges of a bulk crystal in our DFT code, 2 runs (2 to 4 atoms): 5 to 6 s each on 16 vCPUs (AMD EPYC).", "r²SCAN+rVV10 relaxation of a slab in our DFT code, 3 runs (20 to 48 atoms): 14 to 102 s each on 16 vCPUs (AMD EPYC).", "r²SCAN+rVV10 single point of a slab in our DFT code, 3 runs (20 to 48 atoms): 9 to 27 s each on 16 vCPUs (AMD EPYC)."]}